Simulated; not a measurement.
{"formula": "Ti3Mn3SiAs2", "space_group": "P-62m", "property": "orbital make-up of the electronic states", "method": {"name": "r²SCAN, with Löwdin's projections of the states", "program": "our DFT code", "known_error": "In our tests on 61 crystals, our DFT code and VASP agreed within 0.05 eV on a centre and 1 point on a share nine times in ten, but another choice of orbitals often changes a share by 10 to 60% of itself, and typically moves a centre by 0.1 eV, or by 0.3 for an early metal's d and 0.7 for a metal's p."}, "notes": ["Our DFT code projects the states on free atoms' orbitals, made orthogonal by Löwdin's method, and our own script averages over energy, so counts and shares are approximate.", "A shell's centre is the mean energy of the middle 80% of its filled states, over all its element's atoms, and its marks are the means around their 10% and 90% points. Its count includes its share of the bonds, so a formally empty shell has one too.", "Energies are from the Fermi level, and states are counted down to −12 eV, or −17 for Ti 3d, Si 3p, As 4s and As 4p. A shell may have gaps between its marks, so its centre is a mean and needn't be a level. Weight in a distant band can pull a mark far out, and the centre too.", "Densities of states are of both spins, and are converged to about 5%, except beside narrow peaks and in dips. Those at the Fermi level are averaged over about 0.1 eV, so beside a steep edge they take in its tail.", "The rest of the states lies in shells that aren't named, such as most elements' outer s, or in no orbital, as between the atoms. Most metals' empty p shells aren't projected on, so their neighbours' counts and shares take in part of that weight.", "The remaining notes are on the crystal's structure and ground state.", "r²SCAN can give a metal moments that are too large, or that the real one lacks, and can choose the wrong order.", "r²SCAN's large moments on Mn made several metals' volumes over 5% too large in our tests."], "values": {"filled_shells": {"Ti 3d": {"electrons_per_atom": 3.0, "centre_eV": -2.26, "lower_mark_eV": -5.7, "upper_mark_eV": -0.5}, "Mn 3d": {"electrons_per_atom": 5.8, "centre_eV": -2.95, "lower_mark_eV": -5.0, "upper_mark_eV": -1.1}, "Si 3p": {"electrons_per_atom": 3.4, "centre_eV": -4.01, "lower_mark_eV": -6.2, "upper_mark_eV": -1.4}, "As 4s": {"electrons_per_atom": 1.5, "centre_eV": -12.7, "lower_mark_eV": -13.4, "upper_mark_eV": -10.1}, "As 4p": {"electrons_per_atom": 4.0, "centre_eV": -4.83, "lower_mark_eV": -6.5, "upper_mark_eV": -2.6}}, "states_at_the_fermi_level_per_eV_per_atom": 0.46, "mean_states_per_eV_per_atom_in_ranges_from_the_fermi_level": {"−1.5 to 0 eV": 0.53, "−0.3 to 0 eV": 0.35, "0 to 0.3 eV": 0.95, "0 to 1.5 eV": 1.03}, "shares_at_the_fermi_level_percent": {"Ti 3d": 51, "Mn 3d": 35, "Si 3p": 4, "As 4p": 2, "the rest": 8}, "states_at_the_fermi_level_per_eV_per_atom_of_its_element": {"Ti 3d": 0.71, "Mn 3d": 0.49, "Si 3p": 0.15, "As 4s": 0.004, "As 4p": 0.048}}, "structure": {"cell": {"a": 6.48, "c": 3.635}, "sites": [["Ti", "3f", 0.4128, 0, 0], ["Mn", "3g", 0.7556, 0, 0.5], ["Si", "1a", 0, 0, 0], ["As", "2d", "1/3", "2/3", 0.5]], "relaxed_in": "r²SCAN", "starting_structure": "a guess, made by putting other elements into another crystal's structure, and relaxing or resizing it with learned potentials"}, "ground_state": {"method": "r²SCAN", "program": "our DFT code", "energy_above_hull_meV_per_atom": 0, "magnetic_order": "ferrimagnetic"}, "notes_on_the_results": {"notes": ["Within 1.5 eV of the Fermi level the density of states, per eV and atom and averaged over about 0.1 eV, is highest (1.45) at +1.35 eV. Within 1.5 eV of the Fermi level it is lowest (0.33) at −0.20 eV."]}, "run_times": {"this_property": ["Our DFT code, r²SCAN single point with density of states (9 atoms, 490 k-points, 2,592-point k-mesh for the density of states, spin-polarised): 58 s on 16 vCPUs (AMD EPYC)."]}}